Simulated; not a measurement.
{"formula": "Ca3NbAs3O", "space_group": "Pnma", "property": "effective masses", "method": {"name": "r²SCAN without spin–orbit coupling or phonons, as the bare bands' conductivity masses, averaged over each edge's carriers at 300 K", "program": "The DFT code and BoltzTraP2 26.3.1", "known_error": "In our tests against HSE06 with spin–orbit coupling, r²SCAN's mean masses were 8% off for the electrons of 12 semiconductors and 13% off for the holes of nine, which were mostly too light."}, "notes": ["A carrier's mass is the harmonic mean over directions.", "The distance to the next band is the least at one k-point, among the states within 0.1 eV of the edge.", "Coordinates of k are in the reciprocal axes of the conventional cell.", "The remaining notes are on the crystal's structure and ground state.", "The gap in r²SCAN is typically 20 to 30% too narrow, by our tests."], "structure": {"cell": {"a": 6.113, "b": 10.315, "c": 12.416}, "sites": [["Ca", "4c", 0.2319, 0.25, 0.126], ["Ca", "8d", 0.2491, 0.5426, 0.3748], ["Nb", "4c", 0.1536, 0.25, 0.5509], ["As", "4c", 0.2383, 0.25, 0.3601], ["As", "8d", 0.2378, 0.5411, 0.128], ["O", "4c", 0.3437, 0.25, 0.9437]], "relaxed_in": "r²SCAN", "starting_structure": "a guess, made by putting other elements into another crystal's structure, and relaxing or resizing it with learned potentials"}, "values": {"electron_mass_mₑ": 0.98, "electron_masses_by_direction_mₑ": {"along b": 0.73, "along a": 1.0, "along c": 1.4}, "electron_density_of_states_mass_mₑ": 2.3, "effective_density_of_conduction_states_at_300_K_per_cm3": 8.5e+19, "conduction_bottom_at": "near k = (0.03, 0.33, 0.31)", "distance_to_the_next_conduction_band_eV": 0.0, "hole_mass_mₑ": 1.8, "hole_masses_by_direction_mₑ": {"along a": 0.92, "along b": 3.4, "along c": 3.6}, "hole_density_of_states_mass_mₑ": 2.7, "effective_density_of_valence_states_at_300_K_per_cm3": 1.1e+20, "valence_top_at": "near k = (0, 0.24, 0)", "distance_to_the_next_valence_band_eV": 0.0}, "ground_state": {"method": "r²SCAN", "program": "dft", "energy_above_hull_meV_per_atom": 0, "magnetic_order": "none"}, "run_times": {"this_property": ["r²SCAN single point with band energies, 6 runs (32 atoms, 12 k-points): from 22 s (bands at 22 k-points) to 2.8 min (bands at 320 k-points) on 16 vCPUs (AMD EPYC), summing to 10 min.", "r²SCAN single point with band energies (32 atoms, 12 k-points, bands at 2 k-points): 25 s on 4 vCPUs (AMD EPYC).", "BoltzTraP2, band interpolation and Boltzmann transport (32 atoms, 13 bands, 608 irreducible k-points): 11 s on 4 vCPUs (AMD EPYC).", "Together these used 2.8 vCPU-hours."]}}